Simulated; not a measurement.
{"material": "Ccce AuSn₄(010) on P6₃mc CdS(10-10)", "family": "metals on semiconductors and insulators", "design": {"substrate": "CdS", "film": "AuSn4", "fit": 1}, "method": "One abrupt interface between two stoichiometric slabs in vacuum, at 0 K, with the film strained to the substrate. Indices are on the axes of each space group's standard setting. Each crystal was relaxed beforehand in r²SCAN+rVV10 in VASP. The learned potential PET-MAD ranked its faces and endings, and with D3 chose the arrangement, and but for magnetic metals and some other magnets set the film's thinning and inner displacements and each slab's far face, which DFT holds as they are. r²SCAN+rVV10 in our DFT code (PAW, 480 eV, dipole correction) relaxed up to 6 Å on each side of the interface, and the same atoms of each slab alone, for up to three pairs of endings. The values are those of the pair with the highest work of separation less the cost of its two cuts, which is the potential's less what the bare slabs gain in DFT. Band edges are those of the unstrained bulk crystals in HSE06, plus any spin–orbit shift from r²SCAN in VASP, lined up by the atoms' potentials in each slab's middle, and followed to the interface along any field there.", "check_against_measurements": {"summary": "The barriers were compared with published measurements on 249 pairs, whatever face was measured and with a pair's two barriers related by its measured gap, and were 0.45 eV off for electrons and 0.53 for holes (root mean square), with the largest misses on wide gaps. Their differences between two substrates under one metal beat predicting none, though for electrons only narrowly without the gaps of over 5 eV, but those between two metals on one substrate didn't: they were 0.44 eV off against 0.38, though 70% of those measured at 0.2 eV or more had the right sign. The works were compared with those of 62 pairs, mostly from liquid drops on ceramics or glass and then raised by 28% (the median by which the solid metals' calculated surface energies exceed their liquids' measured surface tensions), and were 0.76 J/m² too high on average, most of all on nitrides, SiC and diamond, and their differences were worse than predicting none (1.04 against 0.54 J/m²). The dipole is unchecked. Where two metals' barriers were calculated to differ by 0.65 eV or more, the measured difference was typically a third of that, so a ranking of metals is the calculation's, and may not hold in real contacts. The 25 electron barriers that were calculated at 0.6 eV or less, with 1.5 eV or more for holes, were 0.5 eV too low on average. About a fifth of the library was added after this comparison: most of its magnets, ordered alloys and semimetals, every crystal of over 24 atoms, and those with Pr, Nd or a noble gas. Eleven electron barriers with those metals, seven of them Cr's, were then 0.77 eV off, or 0.43 without Cr on BN, which was 2.2 eV too low. Three more were stopped unfinished.", "properties": {"electron barrier": {"bar": "missed, with an error in a change of substrate of 0.63 eV, against a bar of 0.40 and 1.31 for predicting no change", "least_change_taken_as_resolved": "0.65 eV"}, "hole barrier": {"bar": "missed, with an error in a change of substrate of 0.80 eV, against a bar of 0.40 and 1.71 for predicting no change", "least_change_taken_as_resolved": "0.8 eV"}}, "failed": {"a barrier's change between two metals on one substrate": "an error of 0.44 eV, against a bar of 0.40 and 0.38 for predicting no change", "work of separation": "an error in a change of 1.04 J/m², against a bar of 0.45 and 0.54 for predicting no change"}}, "known_limit": "Against measurements of liquid metals on crystals with a gap, this method's works of separation did worse than predicting no change. They are those of ideal, clean faces, and can be many times the measured ones, above all on diamond, SiC and nitrides.", "warnings": ["Nothing tests whether the two crystals would react, or whether this interface could be grown. Other faces, endings or oxygen contents can give very different values."], "caution": "Some of these results are doubtful; see the notes after them.", "substrate": {"formula": "CdS", "space_group": "P6_3mc", "lattice_lengths_A": [4.149, 4.149, 6.761], "face": "(10-10)", "cells_in_the_ending": 1, "outer_planes_before_relaxing": "CdS, CdS at 1.2 Å", "hse06_gap_eV": 2.19, "r2scan_rvv10_gap_without_spin_orbit_coupling_eV": 1.59, "spin_orbit_coupling_included": true, "bare_ionisation_energy_eV": 6.74, "bare_electron_affinity_eV": 4.55}, "film": {"formula": "AuSn4", "space_group": "Ccce", "lattice_lengths_A": [6.533, 11.803, 6.516], "face": "(010)", "cells_in_the_ending": 1, "outer_planes_before_relaxing": "Au, Sn₄ at 1.5 Å", "note": "The lattice lengths are the unstrained crystal's, and the bare levels the strained film's.", "bare_work_function_eV": 4.19}, "fit": "2 cells of AuSn₄(010) on 3 of CdS(10-10), with [100] along [0001], in 84.2 Å² and 112 atoms; the film is strained by +3.5% and −4.5% in the plane and +1.0% along its normal", "values": {"electron_barrier_eV": 0.18, "hole_barrier_eV": 2.01, "work_of_separation_J_per_m2": 0.61, "shortest_distance_across_A": 2.62, "interface_dipole_eV": -0.54}, "standard_errors": {"electron_barrier_eV": 0.2, "hole_barrier_eV": 0.2, "interface_dipole_eV": 0.2}, "definitions": {"electron_barrier_eV": "The substrate's conduction edge less the Fermi level.", "hole_barrier_eV": "The Fermi level less the substrate's valence edge.", "work_of_separation_J_per_m2": "The energy to part the interface into two relaxed slabs, with the film still strained.", "shortest_distance_across_A": "The shortest distance between an atom of the substrate and one of the film.", "interface_dipole_eV": "How far joining raises the film's levels against the substrate's, from where a common vacuum level puts them.", "standard_errors": "Rough allowances for tied endings, a field in a slab, charge in r²SCAN's bands or a semimetal's gap on the k-mesh. They aren't statistical, and leave out the method's own error."}, "search": ["the learned potential PET-MAD, with D3's dispersion, relaxed 32 placings, and has a work of separation of 0.66 J/m² for this one", "CdS ends, before relaxing and in one cell of its face, in CdS, CdS at 1.2 Å", "AuSn₄ ends, before relaxing and in one cell of its face, in Au, Sn₄ at 1.5 Å"], "other_endings": [], "bonding": "shortest distance across 2.62 Å (Sn–S, the film's atom first); contacts within 1.17 times their covalent radii and 0.7 Å of both atoms' shortest: Sn–S 3.6 per nm² at 2.62–2.64 Å, Au–Cd 2.4 per nm² at 2.78–2.85 Å, Sn–Cd 2.4 per nm² at 3.04–3.13 Å", "structure": {"cell_A": [[0.0, 6.761, 0.0], [-12.448, 0.0, 0.0], [0.0, 0.0, 44.8]], "symbols": "Cd S Cd S Cd S Cd S Cd S Cd S Cd S Cd S Cd S Cd S Cd S Cd S Cd S Cd S Cd S Cd S Cd S Cd S Cd S Cd S Cd S Cd S Cd S Cd S Cd S Cd S Cd S Cd S Cd S Cd S Cd S Cd S Cd S Cd S Cd S Cd S Au Sn Sn Sn Sn Sn Sn Sn Sn Au Au Sn Sn Sn Sn Sn Sn Sn Sn Au Au Sn Sn Sn Sn Sn Sn Sn Sn Au Au Sn Sn Sn Sn Sn Sn Sn Sn Au", "substrate_atoms": 72, "positions_from_the_learned_potential_A": [[-6.22, 6.3, 7.35], [-6.22, 4.02, 6.6], [-8.3, 3.36, 7.84], [-8.3, 0.77, 7.99], [-4.15, 6.71, 10.41], [-4.15, 4.18, 10.3], [-6.22, 3.38, 11.53], [-6.22, 0.84, 11.53], [-6.22, 0.0, 13.93], [-6.22, 4.22, 13.93], [-8.3, 3.38, 15.12], [-8.3, 0.84, 15.12], [-4.15, 0.0, 17.52], [-4.15, 4.22, 17.52], [-6.22, 3.38, 18.72], [-6.22, 0.84, 18.72], [-6.22, 0.0, 21.11], [-6.22, 4.22, 21.11], [-8.3, 3.39, 22.26], [-8.3, 0.87, 22.22], [-4.21, 6.75, 24.54], [-4.13, 4.23, 24.8], [-6.23, 3.5, 26.02], [-6.25, 0.91, 25.74], [-2.07, 6.3, 7.35], [-2.07, 4.02, 6.6], [-4.15, 3.36, 7.84], [-4.15, 0.77, 7.99], [-12.45, 6.71, 10.41], [-12.45, 4.18, 10.3], [-2.07, 3.38, 11.53], [-2.07, 0.84, 11.53], [-2.07, 0.0, 13.93], [-2.07, 4.22, 13.93], [-4.15, 3.38, 15.12], [-4.15, 0.84, 15.12], [-0.0, 0.0, 17.52], [-0.0, 4.22, 17.52], [-2.07, 3.38, 18.72], [-2.07, 0.84, 18.72], [-2.07, 0.0, 21.11], [-2.07, 4.22, 21.11], [-4.15, 3.45, 22.35], [-4.15, 0.9, 22.23], [-0.04, 6.69, 24.7], [-12.37, 4.17, 24.83], [-2.03, 3.47, 26.12], [-2.16, 0.88, 25.79], [-10.37, 6.3, 7.35], [-10.37, 4.02, 6.6], [-12.45, 3.36, 7.84], [-12.45, 0.77, 7.99], [-8.3, 6.71, 10.41], [-8.3, 4.18, 10.3], [-10.37, 3.38, 11.53], [-10.37, 0.84, 11.53], [-10.37, 0.0, 13.93], [-10.37, 4.22, 13.93], [-12.45, 3.38, 15.12], [-12.45, 0.84, 15.12], [-8.3, 0.0, 17.52], [-8.3, 4.22, 17.52], [-10.37, 3.38, 18.72], [-10.37, 0.84, 18.72], [-10.37, 0.0, 21.11], [-10.37, 4.22, 21.11], [-12.44, 3.4, 22.35], [-0.01, 0.84, 22.34], [-8.28, 6.73, 24.55], [-8.28, 4.21, 24.65], [-10.25, 3.44, 26.08], [-10.34, 0.83, 25.75], [-4.54, 0.92, 38.2], [-9.04, 5.76, 37.71], [-6.26, 2.84, 37.69], [-9.09, 2.91, 37.76], [-6.21, 5.7, 37.75], [-9.77, 6.53, 34.9], [-5.55, 2.07, 34.89], [-8.68, 3.16, 34.86], [-6.65, 5.45, 34.85], [-4.55, 4.3, 33.32], [-7.66, 0.92, 33.32], [-9.79, 2.1, 31.81], [-5.68, 6.43, 31.57], [-8.76, 5.57, 31.55], [-6.76, 3.27, 31.83], [-9.54, 2.63, 28.96], [-6.13, 6.64, 28.15], [-9.72, 6.65, 28.07], [-6.31, 2.66, 29.03], [-7.95, 4.64, 28.04], [-10.76, 0.92, 38.2], [-2.81, 5.76, 37.71], [-0.03, 2.84, 37.69], [-2.86, 2.91, 37.76], [-12.43, 5.7, 37.75], [-3.55, 6.53, 34.9], [-11.77, 2.07, 34.89], [-2.45, 3.16, 34.86], [-0.42, 5.45, 34.85], [-10.78, 4.3, 33.32], [-1.44, 0.92, 33.32], [-3.65, 1.93, 31.9], [-11.77, 6.58, 31.82], [-2.58, 5.47, 31.56], [-0.54, 3.24, 31.82], [-3.46, 2.66, 29.13], [-12.39, 6.54, 29.03], [-3.18, 0.04, 28.03], [-12.42, 2.67, 29.0], [-1.78, 4.65, 28.66]], "relaxed_positions_A": [[-6.22, 6.3, 7.35], [-6.22, 4.02, 6.6], [-8.3, 3.36, 7.84], [-8.3, 0.77, 7.99], [-4.15, 6.71, 10.41], [-4.15, 4.18, 10.3], [-6.22, 3.38, 11.53], [-6.22, 0.84, 11.53], [-6.22, 0.0, 13.93], [-6.22, 4.22, 13.93], [-8.3, 3.38, 15.12], [-8.3, 0.84, 15.12], [-4.15, 0.0, 17.52], [-4.15, 4.22, 17.52], [-6.22, 3.38, 18.72], [-6.22, 0.84, 18.72], [-6.22, 0.0, 21.11], [-6.22, 4.22, 21.11], [-8.3, 3.39, 22.27], [-8.3, 0.87, 22.21], [-4.19, 6.78, 24.55], [-4.15, 4.25, 24.79], [-6.27, 3.52, 26.02], [-6.24, 0.93, 25.72], [-2.07, 6.3, 7.35], [-2.07, 4.02, 6.6], [-4.15, 3.36, 7.84], [-4.15, 0.77, 7.99], [-12.45, 6.71, 10.41], [-12.45, 4.18, 10.3], [-2.07, 3.38, 11.53], [-2.07, 0.84, 11.53], [-2.07, 0.0, 13.93], [-2.07, 4.22, 13.93], [-4.15, 3.38, 15.12], [-4.15, 0.84, 15.12], [0.0, 0.0, 17.52], [0.0, 4.22, 17.52], [-2.07, 3.38, 18.72], [-2.07, 0.84, 18.72], [-2.07, 0.0, 21.11], [-2.07, 4.22, 21.11], [-4.15, 3.44, 22.37], [-4.15, 0.9, 22.22], [-0.03, 6.69, 24.73], [-12.38, 4.16, 24.85], [-2.07, 3.45, 26.1], [-2.16, 0.88, 25.8], [-10.37, 6.3, 7.35], [-10.37, 4.02, 6.6], [-12.45, 3.36, 7.84], [-12.45, 0.77, 7.99], [-8.3, 6.71, 10.41], [-8.3, 4.18, 10.3], [-10.37, 3.38, 11.53], [-10.37, 0.84, 11.53], [-10.37, 0.0, 13.93], [-10.37, 4.22, 13.93], [-12.45, 3.38, 15.12], [-12.45, 0.84, 15.12], [-8.3, 0.0, 17.52], [-8.3, 4.22, 17.52], [-10.37, 3.38, 18.72], [-10.37, 0.84, 18.72], [-10.37, 0.0, 21.11], [-10.37, 4.22, 21.11], [-12.44, 3.4, 22.38], [-0.01, 0.83, 22.34], [-8.29, 6.76, 24.56], [-8.3, 4.24, 24.63], [-10.23, 3.44, 26.1], [-10.33, 0.85, 25.77], [-4.57, 0.93, 38.19], [-9.07, 5.77, 37.7], [-6.29, 2.84, 37.68], [-9.12, 2.92, 37.74], [-6.25, 5.7, 37.74], [-9.8, 6.53, 34.89], [-5.58, 2.08, 34.88], [-8.71, 3.16, 34.85], [-6.68, 5.45, 34.84], [-4.59, 4.3, 33.31], [-7.7, 0.93, 33.31], [-9.8, 2.1, 31.83], [-5.71, 6.42, 31.53], [-8.77, 5.56, 31.5], [-6.77, 3.24, 31.83], [-9.56, 2.73, 28.98], [-6.06, 6.63, 28.13], [-9.63, 6.72, 28.14], [-6.29, 2.63, 29.03], [-7.89, 4.66, 28.06], [-10.8, 0.93, 38.19], [-2.85, 5.77, 37.7], [-0.07, 2.84, 37.68], [-2.9, 2.92, 37.74], [-12.47, 5.7, 37.74], [-3.58, 6.53, 34.89], [-11.81, 2.08, 34.88], [-2.49, 3.16, 34.85], [-0.46, 5.45, 34.84], [-10.81, 4.3, 33.31], [-1.47, 0.93, 33.31], [-3.68, 1.96, 31.89], [-11.8, 6.58, 31.81], [-2.61, 5.47, 31.57], [-0.55, 3.24, 31.85], [-3.46, 2.69, 29.1], [-12.32, 6.46, 28.98], [-3.13, 0.04, 28.08], [-12.43, 2.6, 29.05], [-1.73, 4.62, 28.59]], "largest_force_eV_per_A": 0.018}, "notes_on_the_results": {"warnings": ["The Fermi level has reached r²SCAN's own conduction band, whose carriers hold it back, so the barriers are less sure. The edges are read just behind the relaxed atoms.", "The joined cell has rearranged, moving an atom of Sn in AuSn₄ by 1.5 Å, and another search could end elsewhere."]}, "run_times": ["structure search with the learned potential PET-MAD and D3 (112 atoms): 241 s on 16 vCPUs (AMD EPYC).", "r²SCAN+rVV10 potentials and edges of a bulk crystal in our DFT code (4 atoms): 5 s on 16 vCPUs (Intel Xeon).", "HSE06 band edges of a bulk crystal in our DFT code (4 atoms): 23 s on 16 vCPUs (Intel Xeon).", "r²SCAN+rVV10 relaxation of a slab in our DFT code, 3 runs (40 to 112 atoms): 51 to 429 s each on 16 vCPUs (AMD EPYC).", "r²SCAN+rVV10 single point of a slab in our DFT code (112 atoms): 187 s on 60 vCPUs (AMD EPYC).", "r²SCAN+rVV10 single point of a slab in our DFT code, 2 runs (40 to 72 atoms): 57 to 322 s each on 16 vCPUs (AMD EPYC, Intel Xeon)."]}